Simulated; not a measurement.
{"formula": "Ca2Rh3Ir", "space_group": "P6_3/mmc", "property": "plasma frequency and Fermi velocity", "method": {"name": "r²SCAN", "program": "The DFT code and BoltzTraP2 26.3.1", "known_error": "In our tests on 28 metals, its plasma frequencies missed the measured ones by 13% in the median and were mostly too high, most of all in the magnets Fe and FeSn, at 1.7 and 2.6 times the measured."}, "notes": ["BoltzTraP2 interpolated the bands from 512 irreducible k-points. The sums over the Fermi surface are at 300 K, without spin–orbit coupling. The plasma frequency is Drude's, unscreened. All electrons are taken to have one mean free path λ, which isn't calculated. Correlations that make electrons heavier are left out."], "caution": "The crystal's structure or ground state is in some doubt; see the notes after the results.", "structure": {"cell": {"a": 5.291, "c": 8.682}, "sites": [["Ca", "4f", "1/3", "2/3", 0.068], ["Rh", "6h", 0.831, 0.662, 0.25], ["Ir", "2a", 0, 0, 0]], "relaxed_in": "r²SCAN", "starting_structure": "a guess, made by putting other elements into another crystal's structure, and relaxing or resizing it with learned potentials"}, "values": {"plasma_frequency_eV": 4.43, "rms_fermi_velocity_1e5_m_per_s": 4.65, "resistivity_times_mean_free_path_1e-16_ohm_m2": 12.2, "lowest_plasma_frequency_eV": 3.86, "highest_plasma_frequency_eV": 4.69, "resistivity_times_mean_free_path_along_best_axis_1e-16_ohm_m2": 11.3, "resistivity_times_mean_free_path_along_worst_axis_1e-16_ohm_m2": 14.6}, "ground_state": {"method": "r²SCAN", "program": "dft", "energy_above_hull_meV_per_atom": 0, "magnetic_order": "none"}, "notes_on_the_results": {"notes": ["The plasma frequency is 4.69 eV in the ab plane and 3.86 along c, with a root mean square of 4.43. On their own k-mesh, these sums have 0.61 states per eV and atom at the Fermi level.", "The resistivity times λ is 11.3 × 10⁻¹⁶ Ω m² in the ab plane and 14.6 along c, with a harmonic mean of 12.2.", "The remaining notes are on the crystal's structure and ground state.", "Learned potentials relaxed some other structures of this formula and put them higher, and DFT didn't calculate them, so one may still be lower."]}, "run_times": {"this_property": ["r²SCAN single point with band energies (12 atoms, 320 k-points, bands at 48 k-points): 17 s on 4 vCPUs (AMD EPYC).", "r²SCAN single point with band energies, 6 runs (12 atoms, 320 k-points): from 10 s (bands at 100 k-points) to 32 s (bands at 320 k-points) on 16 vCPUs, summing to 2.0 min.", "BoltzTraP2, band interpolation and Boltzmann transport, 4 runs (12 atoms, 10 bands): from 4 s (48 irreducible k-points) to 8 s (512 irreducible k-points) on 4 vCPUs (AMD EPYC), summing to 22 s.", "Together these used 34 vCPU-minutes."]}}